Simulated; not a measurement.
{"formula": "YPd4Si", "space_group": "Cmmm", "property": "Bader charges", "method": {"name": "r²SCAN, with Bader's analysis of the density", "program": "our DFT code", "known_error": "In our tests on over 100 crystals, our DFT code's and VASP's mean charges of an element differed by 0.01 e in the median, and by about 0.3 e at most, in perchlorates, where our DFT code's match a calculation with all the electrons."}, "notes": ["A Bader charge is not an oxidation state: in a salt it's usually smaller, and in an alloy it also counts how the atoms share the space.", "Our own script averages the atoms' charges, and gives any maximum of the density on a bond between two like atoms of a non-metal or metalloid to those atoms.", "Electrons between the atoms, as in an electride, count as an atom's unless the density has a maximum there."], "values": {"mean_charges_e": {"Y": 1.86, "Pd": -0.57, "Si": 0.43}, "mean_basin_volumes_Å3": {"Y": 15.2, "Pd": 18.2, "Si": 13.6}}, "structure": {"cell": {"a": 5.511, "b": 8.414, "c": 4.378}, "sites": [["Y", "2a", 0, 0, 0], ["Pd", "4f", 0.25, 0.25, 0.5], ["Pd", "4i", 0, 0.342, 0], ["Si", "2c", 0.5, 0, 0.5]], "relaxed_in": "r²SCAN", "starting_structure": "a guess, made by putting other elements into another crystal's structure, and relaxing or resizing it with learned potentials"}, "ground_state": {"method": "r²SCAN", "program": "our DFT code", "energy_above_hull_meV_per_atom": 91, "magnetic_order": "none"}, "run_times": {"this_property": ["Our DFT code, r²SCAN single point with Bader charges (6 atoms, 900 k-points): 24 s on 4 vCPUs (Intel Xeon)."]}}